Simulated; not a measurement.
{"formula": "Ca2GeB2O7", "space_group": "P-42_1m", "property": "surface energy and band edges", "of": {"face": "(1 1 1)", "terminations": ["O, with 2 B at 0.41 Å beneath it as cut", "CaO2, with B at 0.09 Å beneath it as cut"]}, "method": {"name": "r²SCAN on a slab", "program": "dft"}, "notes": ["The cut breaks 18.0 Ca–O (2.34 to 2.54 Å) and 4.2 B–O (1.46 to 1.57 Å) bonds per nm², for the two new faces together.", "The slab's two sides differ, so its energy and stress are their means, and any pair of numbers is in the order of the terminations.", "The slab is bare and stoichiometric. A learned potential (PET-OMat) chose its cut.", "The remaining notes are on the crystal's structure and ground state.", "The gap in r²SCAN is typically 20 to 30% too narrow, by our tests."], "caution": "Some of these results are doubtful; see the notes after them.", "structure": {"cell": {"a": 7.247, "c": 4.814}, "sites": [["Ca", "4e", 0.1595, 0.6595, 0.4907], ["Ge", "2a", 0, 0, 0], ["B", "4e", 0.3687, 0.8687, 0.0459], ["O", "2c", 0, 0.5, 0.838], ["O", "4e", 0.355, 0.855, 0.76], ["O", "8f", 0.0792, 0.1851, 0.7978]], "relaxed_in": "r²SCAN", "starting_structure": "a guess, made by putting other elements into another crystal's structure, and relaxing or resizing it with learned potentials", "slab": {"atoms": 120, "thickness_A": 17.5, "surface_cell": {"a": 8.7, "b": 8.7, "gamma": 72.2}}}, "values": {"mean_surface_energy_J_per_m2": null, "ionisation_energy_eV": null, "electron_affinity_eV": null}, "ground_state": {"method": "r²SCAN", "program": "dft", "energy_above_hull_meV_per_atom": 0, "magnetic_order": "none"}, "notes_on_the_results": {"notes": ["As cut, the slab has an electric field inside, from a polar cut or from charge that passes between its sides, and it wasn't relaxed. Another termination of this face needn't have one. Such a field tilts a slab's levels, and makes its energy depend on its thickness. So its figures are unreliable, and none is given as a value."], "on_the_method": {"known_error": "None applies, since it gives no value."}}, "run_times": {"this_property": ["The learned potential PET-OMat, first guess at the structure, which DFT may not use (24 atoms): 8 s on 4 vCPUs (Intel Xeon).", "The learned potential PET-OMat, screening and relaxations of candidate slabs, 4 runs (at most 128 atoms): from 2.3 min (1 face) to 14 min (12 faces) on 16 vCPUs, summing to 22 min.", "r²SCAN relaxation in a fixed cell, 8 runs (cell with vacuum): from 31 s (48 atoms, 12 k-points, 6 steps) to 96 s (120 atoms, 6 k-points, 9 steps) on 16 vCPUs, summing to 7.6 min.", "r²SCAN single point, 14 runs: from 10 s (72 atoms, 4 k-points, cell with vacuum) to 3.8 min (120 atoms, 49 k-points, cell with vacuum) on 16 vCPUs, summing to 12 min.", "r²SCAN single point, 5 runs: from 13 s (24 atoms, 54 k-points) to 54 s (24 atoms, 63 k-points) on 4 vCPUs, summing to 2.2 min.", "r²SCAN single point with band energies, 4 runs (cell with vacuum): from 47 s (72 atoms, 15 k-points, bands at 22 k-points) to 3.4 min (144 atoms, 6 k-points, bands at 14 k-points) on 16 vCPUs (AMD EPYC), summing to 8.0 min.", "r²SCAN single point with band energies, 2 runs (24 atoms, bands at 1 k-point): 9 s (45 k-points) and 10 s (36 k-points) on 4 vCPUs (AMD EPYC).", "HSE06 single point with band energies (24 atoms, 36 k-points, bands at 1 k-point): 21 s on 16 vCPUs (AMD EPYC).", "HSE06 single point, 4 runs (cell with vacuum): from 53 s (48 atoms, 6 k-points) to 65 s (96 atoms, 2 k-points) on 16 vCPUs (AMD EPYC), summing to 3.9 min.", "Together these used 15 vCPU-hours.", "These runs were for 5 cuts of its faces together."]}}